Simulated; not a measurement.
{"formula": "LaAl", "space_group": "Pbcm", "property": "Bader charges", "method": {"name": "r²SCAN, with Bader's analysis of the density", "program": "our DFT code", "known_error": "In our tests on over 100 crystals, our DFT code's and VASP's mean charges of an element differed by 0.01 e in the median, and by about 0.3 e at most, in perchlorates, where our DFT code's match a calculation with all the electrons."}, "notes": ["Sites are numbered by element in the order of the structure's list, and are given only where an element's atoms differ by 0.05 e or more.", "A Bader charge is not an oxidation state: in a salt it's usually smaller, and in an alloy it also counts how the atoms share the space.", "Our own script averages the atoms' charges, and gives any maximum of the density on a bond between two like atoms of a non-metal or metalloid to those atoms.", "Electrons between the atoms, as in an electride, count as an atom's unless the density has a maximum there."], "structure": {"cell": {"a": 6.079, "b": 12.079, "c": 5.819}, "sites": [["La", "4d", 0.0896, 0.1629, 0.25], ["La", "4d", 0.334, 0.4934, 0.25], ["Al", "4c", 0.5763, 0.25, 0], ["Al", "4d", 0.1707, 0.8962, 0.25]], "relaxed_in": "r²SCAN", "starting_structure": "a guess, made by putting other elements into another crystal's structure, and relaxing or resizing it with learned potentials"}, "values": {"mean_charges_e": {"La": 1.0, "Al": -1.0}, "charges_of_unlike_sites_e": {"Al1": -0.81, "Al2": -1.19}, "mean_basin_volumes_Å3": {"La": 26.1, "Al": 27.3}}, "ground_state": {"method": "r²SCAN", "program": "our DFT code", "energy_above_hull_meV_per_atom": 0, "magnetic_order": "none"}, "run_times": {"this_property": ["Our DFT code, r²SCAN single point with Bader charges (16 atoms, 216 k-points): 18 s on 16 vCPUs (AMD EPYC)."]}}